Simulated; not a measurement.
{"series": "Adsorption of TaCl5 on α-Al₂O₃(0001)", "what_changes": "how the surface is ended", "about": "These values are gathered from the members' own records, and the series may have further members that aren't given here. A pair of members is compared in the methods that have both. The methods disagree on it if two put it in opposite orders, each by more than any stated margin, and it's otherwise too close to tell if one is within that margin. Signs are counted likewise. A percentage is null where the mean size is within the margin. Agreement between methods doesn't show that they're right.", "quantities": [{"quantity": "adsorption energy, in eV", "methods_and_checks": ["Plane-wave PAW DFT, with one adsorbate in a periodic slab's cell. A learned potential proposed the poses, r²SCAN+rVV10 relaxed the best, and the other functionals took its lowest structure, which they relaxed again on metals and left as it was elsewhere, so another form may be lower in them. Each value is for the lowest structure found in which the adsorbate stays whole, counted from the clean slab and the free adsorbate, and is negative for binding. A member that reacted in every start, or in effect in its lowest structure, is missing. Reactions weren't searched for and no barrier was calculated, so a member with no remark on a lower product may be only metastable too. Members can also differ in their cell, as each one's coverage shows, and unlike surfaces in their slab's thickness and in how fully they're ended."], "members": [{"member": "bare α-Al₂O₃(0001)", "note": "0.7 per nm²; Ta bonded to the surface's O at 2.12 Å; its class is unchecked against measurements", "r²SCAN+rVV10": -2.98, "rev-vdW-DF2": -2.69, "RPBE-D3": -2.41, "HSE06-D3": -3.32, "ωB97M-V": -3.16}, {"member": "fluorinated α-Al₂O₃(0001), with 15.3 bridging F per nm²", "note": "0.7 per nm²; no bond to the surface; its class is unchecked against measurements", "r²SCAN+rVV10": -0.38, "rev-vdW-DF2": -0.3, "RPBE-D3": -0.39, "HSE06-D3": -0.58, "ωB97M-V": -0.43}, {"member": "hydroxylated α-Al₂O₃(0001), with 15.3 bridging OH per nm²", "note": "0.7 per nm²; Ta bonded to the surface's O at 1.86 Å, hydrogen-bonded, with 1 Al–O and 1 O–H bonds of the slab opened; its class is unchecked against measurements", "r²SCAN+rVV10": -1.67, "rev-vdW-DF2": -1.56, "RPBE-D3": -1.56, "HSE06-D3": -1.94, "ωB97M-V": -1.7}], "agreement": {"margin": 0.05, "all methods": {"on_each_member's_sign": {"agree": 3, "disagree": 0}, "on_each_pair's_order": {"agree": 3, "disagree": 0}}, "rev-vdW-DF2 against r²SCAN+rVV10": {"on_each_member's_sign": {"agree": 3, "disagree": 0}, "on_each_pair's_order": {"agree": 3, "disagree": 0}, "mean_difference": 0.16, "mean_absolute_difference_as_percent_of_the_mean_size": 9.5, "mean_absolute_difference_in_changes_between_members_as_percent_of_their_mean_size": 8.1}, "RPBE-D3 against r²SCAN+rVV10": {"on_each_member's_sign": {"agree": 3, "disagree": 0}, "on_each_pair's_order": {"agree": 3, "disagree": 0}, "mean_difference": 0.223, "mean_absolute_difference_as_percent_of_the_mean_size": 13.7, "mean_absolute_difference_in_changes_between_members_as_percent_of_their_mean_size": 22.3}, "HSE06-D3 against r²SCAN+rVV10": {"on_each_member's_sign": {"agree": 3, "disagree": 0}, "on_each_pair's_order": {"agree": 3, "disagree": 0}, "mean_difference": -0.27, "mean_absolute_difference_as_percent_of_the_mean_size": 16.1, "mean_absolute_difference_in_changes_between_members_as_percent_of_their_mean_size": 5.4}, "ωB97M-V against r²SCAN+rVV10": {"on_each_member's_sign": {"agree": 3, "disagree": 0}, "on_each_pair's_order": {"agree": 3, "disagree": 0}, "mean_difference": -0.0867, "mean_absolute_difference_as_percent_of_the_mean_size": 5.2, "mean_absolute_difference_in_changes_between_members_as_percent_of_their_mean_size": 5.8}}}]}